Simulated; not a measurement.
{"series": "Local modes of B_Si–Sb_Si(0) across hosts", "what_changes": "the host", "about": "These values are gathered from the members' own records, and the series may have further members that aren't given here. A pair of members is compared in the methods that have both. The methods disagree on it if two put it in opposite orders, each by more than any stated margin, and it's otherwise too close to tell if one is within that margin. Signs are counted likewise. A percentage is null where the mean size is within the margin. Agreement between methods doesn't show that they're right.", "quantities": [{"quantity": "the harmonic wavenumber of the highest local vibrational mode of the defect's light atoms and their neighbours, in cm⁻¹", "methods_and_checks": ["Plane-wave PAW DFT in VASP, by finite displacements, in cells of 64 to 224 sites. Each method relaxes the defect itself, on one fixed lattice. A mode counts as local only outside the host's phonon bands, so a defect with none may still vibrate faster than one whose mode lies in a gap between them. Another method's value is for the mode that is highest in r²SCAN, though it may not be that method's own highest. It's r²SCAN's value times their ratio, which may be from a smaller cell or fewer k-points. A small v is a vacancy. For modes of heavier atoms, r²SCAN passed a check against 45 measured lines in semiconductors, with none in an oxide. It found no mode for one. Its harmonic values of the rest were 2.0% off on average and 9% at worst, and its changes between defects in one host were 8% off, with the right sign in 269 of the 270 that were over 3%. HSE06 was about 2% off, and PBEsol and RPBE 3 to 4% too low."], "members": [{"member": "SiGe, ordered as zinc blende (the real alloy is random)", "note": "In r²SCAN it lies 35% above the host's phonon bands. The light atom with the largest share is B (92%), which is nearest to Ge at 2.13 Å and Ge at 2.15 Å.", "r²SCAN": 562.0, "HSE06": 577.0, "PBEsol": 564.0, "RPBE": 568.0}, {"member": "silicon", "note": "In r²SCAN it lies 23% above the host's phonon bands. The light atom with the largest share is B (80%), which is nearest to Si at 2.08 Å and Si at 2.08 Å.", "r²SCAN": 637.0, "HSE06": 650.0, "PBEsol": 638.0, "RPBE": 639.0}], "agreement": {"margin": 10.0, "all methods": {"on_each_member's_sign": {"agree": 2, "disagree": 0}, "on_each_pair's_order": {"agree": 1, "disagree": 0}}, "HSE06 against r²SCAN": {"on_each_member's_sign": {"agree": 2, "disagree": 0}, "on_each_pair's_order": {"agree": 1, "disagree": 0}, "mean_difference": 14.0, "mean_absolute_difference_as_percent_of_the_mean_size": 2.3, "mean_absolute_difference_in_changes_between_members_as_percent_of_their_mean_size": 2.7}, "PBEsol against r²SCAN": {"on_each_member's_sign": {"agree": 2, "disagree": 0}, "on_each_pair's_order": {"agree": 1, "disagree": 0}, "mean_difference": 1.5, "mean_absolute_difference_as_percent_of_the_mean_size": 0.3, "mean_absolute_difference_in_changes_between_members_as_percent_of_their_mean_size": 1.3}, "RPBE against r²SCAN": {"on_each_member's_sign": {"agree": 2, "disagree": 0}, "on_each_pair's_order": {"agree": 1, "disagree": 0}, "mean_difference": 4.0, "mean_absolute_difference_as_percent_of_the_mean_size": 0.7, "mean_absolute_difference_in_changes_between_members_as_percent_of_their_mean_size": 5.3}}}]}